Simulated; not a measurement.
{"material": "Fd-3m LaPt₂(110) on Fd-3m La₂Zr₂O₇(110)", "family": "metals on semiconductors and insulators", "design": {"substrate": "La2Zr2O7", "film": "LaPt2", "fit": 1}, "method": "One abrupt interface between two stoichiometric slabs in vacuum, at 0 K, with the film strained to the substrate. Indices are on the axes of each space group's standard setting. Each crystal was relaxed beforehand in r²SCAN+rVV10 in VASP. The learned potential PET-MAD ranked its faces and endings, and with D3 chose the arrangement, and but for magnetic metals and some other magnets set the film's thinning and inner displacements and each slab's far face, which DFT holds as they are. r²SCAN+rVV10 in our DFT code (PAW, 480 eV, dipole correction) relaxed up to 6 Å on each side of the interface, and the same atoms of each slab alone, for up to three pairs of endings. The values are those of the pair with the highest work of separation less the cost of its two cuts, which is the potential's less what the bare slabs gain in DFT. Band edges are those of the unstrained bulk crystals in HSE06, plus any spin–orbit shift from r²SCAN in VASP, lined up by the atoms' potentials in each slab's middle, and followed to the interface along any field there.", "check_against_measurements": {"summary": "The barriers were compared with published measurements on 249 pairs, whatever face was measured and with a pair's two barriers related by its measured gap, and were 0.45 eV off for electrons and 0.53 for holes (root mean square), with the largest misses on wide gaps. Their differences between two substrates under one metal beat predicting none, though for electrons only narrowly without the gaps of over 5 eV, but those between two metals on one substrate didn't: they were 0.44 eV off against 0.38, though 70% of those measured at 0.2 eV or more had the right sign. The works were compared with those of 62 pairs, mostly from liquid drops on ceramics or glass and then raised by 28% (the median by which the solid metals' calculated surface energies exceed their liquids' measured surface tensions), and were 0.76 J/m² too high on average, most of all on nitrides, SiC and diamond, and their differences were worse than predicting none (1.04 against 0.54 J/m²). The dipole is unchecked. Where two metals' barriers were calculated to differ by 0.65 eV or more, the measured difference was typically a third of that, so a ranking of metals is the calculation's, and may not hold in real contacts. The 25 electron barriers that were calculated at 0.6 eV or less, with 1.5 eV or more for holes, were 0.5 eV too low on average. About a fifth of the library was added after this comparison: most of its magnets, ordered alloys and semimetals, every crystal of over 24 atoms, and those with Pr, Nd or a noble gas. Eleven electron barriers with those metals, seven of them Cr's, were then 0.77 eV off, or 0.43 without Cr on BN, which was 2.2 eV too low. Three more were stopped unfinished.", "properties": {"electron barrier": {"bar": "missed, with an error in a change of substrate of 0.63 eV, against a bar of 0.40 and 1.31 for predicting no change", "least_change_taken_as_resolved": "0.65 eV"}, "hole barrier": {"bar": "missed, with an error in a change of substrate of 0.80 eV, against a bar of 0.40 and 1.71 for predicting no change", "least_change_taken_as_resolved": "0.8 eV"}}, "failed": {"a barrier's change between two metals on one substrate": "an error of 0.44 eV, against a bar of 0.40 and 0.38 for predicting no change", "work of separation": "an error in a change of 1.04 J/m², against a bar of 0.45 and 0.54 for predicting no change"}}, "known_limit": "Against measurements of liquid metals on crystals with a gap, this method's works of separation did worse than predicting no change. They are those of ideal, clean faces, and can be many times the measured ones, above all on diamond, SiC and nitrides. Our DFT code often warns that a k-mesh, which is shifted off Γ, lacks the crystal's symmetry. For 107 bulk crystals with that warning, the HSE06 gaps were within 0.1 eV of VASP's. Its effect on the slabs is untested.", "warnings": ["Nothing tests how far the two crystals would react in time, or whether this interface could be grown. Other faces, endings or oxygen contents can give very different values."], "caution": "Some of these results are doubtful; see the notes after them.", "substrate": {"formula": "La2Zr2O7", "space_group": "Fd-3m", "lattice_lengths_A": [10.784, 10.784, 10.784], "face": "(110)", "cells_in_the_ending": 1, "outer_planes_before_relaxing": "O₂, LaZr at 0.3 Å, O₂ at 0.7 Å, La₂Zr₂O₆ at 2.2 Å (the cut goes through a plane of O₄, and leaves it partly filled, with O₂)", "on_the_relaxed_bare_face": "each element's outermost atom lies at a depth of 0.0 Å for O, 0.2 Å for La and 0.3 Å for Zr", "hse06_gap_eV": 5.55, "r2scan_rvv10_gap_without_spin_orbit_coupling_eV": 4.49, "spin_orbit_coupling_included": true, "bare_ionisation_energy_eV": 6.64, "bare_electron_affinity_eV": 1.1}, "film": {"formula": "LaPt2", "space_group": "Fd-3m", "lattice_lengths_A": [7.801, 7.801, 7.801], "face": "(110)", "cells_in_the_ending": 1, "outer_planes_before_relaxing": "Pt, La₂Pt₂ at 1.4 Å, Pt₂ at 2.8 Å (the cut goes through a plane of Pt₂, and leaves it partly filled, with Pt)", "on_the_relaxed_bare_face": "each element's outermost atom lies at a depth of 0.0 Å for Pt and 0.6 Å for La", "note": "The lattice lengths are the unstrained crystal's, and the bare levels the strained film's.", "bare_work_function_eV": 3.6}, "fit": "2 cells of LaPt₂(110) on 1 of La₂Zr₂O₇(110), with [001] along [1-10], in 82.2 Å² and 170 atoms; the film is strained by −2.2% and −2.2% in the plane and +2.7% along its normal", "values": {"electron_barrier_eV": 1.33, "hole_barrier_eV": 4.22, "work_of_separation_J_per_m2": 1.07, "shortest_distance_across_A": 2.32, "interface_dipole_eV": 1.18}, "standard_errors": {"work_of_separation_J_per_m2": 0.01, "electron_barrier_eV": 0.25, "hole_barrier_eV": 0.25, "interface_dipole_eV": 0.46, "shortest_distance_across_A": 0.11}, "definitions": {"electron_barrier_eV": "The substrate's conduction edge less the Fermi level.", "hole_barrier_eV": "The Fermi level less the substrate's valence edge.", "work_of_separation_J_per_m2": "The energy to part the interface into two relaxed slabs, with the film still strained.", "shortest_distance_across_A": "The shortest distance between an atom of the substrate and one of the film.", "interface_dipole_eV": "How far joining raises the film's levels against the substrate's, from where a common vacuum level puts them.", "standard_errors": "Rough allowances for tied endings, a field in a slab, charge in r²SCAN's bands or a semimetal's gap on the k-mesh. They aren't statistical, and leave out the method's own error."}, "search": ["the learned potential PET-MAD, with D3's dispersion, relaxed 30 placings of 3 pairs of endings, and has a work of separation of 1.19 J/m² for this one", "La₂Zr₂O₇ ends, before relaxing and in one cell of its face, in O₂, LaZr at 0.3 Å, O₂ at 0.7 Å, La₂Zr₂O₆ at 2.2 Å (the cut goes through a plane of O₄, and leaves it partly filled, with O₂)", "LaPt₂ ends, before relaxing and in one cell of its face, in Pt, La₂Pt₂ at 1.4 Å, Pt₂ at 2.8 Å (the cut goes through a plane of Pt₂, and leaves it partly filled, with Pt)"], "other_endings": ["in the same DFT with LaPt₂ ending in Pt₂, La₂Pt₂ at 1.4 Å, Pt₂ at 2.8 Å, which ranks 0.02 J/m² behind: electron barrier 1.82 eV, hole barrier 3.73 eV, dipole +0.26 eV and work of separation 1.05 J/m², with a bare work function of 3.18 eV for LaPt₂ and Pt–O nearest across (its joined cell's furthest atom, of La, moved 2.22 Å; less sure, for a rearranged joined cell and a rearranged bare slab)", "in the same DFT with LaPt₂ ending in La₂Pt₂, Pt₂ at 1.4 Å, La₂Pt₂ at 2.8 Å, which ranks 0.17 J/m² behind: electron barrier 0.76 eV, hole barrier 4.79 eV, dipole +0.75 eV and work of separation 0.98 J/m², with a bare work function of 2.61 eV for LaPt₂ and La–O nearest across (its joined cell's furthest atom, of La, moved 0.60 Å)", "another pair of endings ties with the first, in this ranking or in the potential's alone, so its values could have come first"], "bonding": "shortest distance across 2.32 Å (La–O, the film's atom first); contacts within 1.17 times their covalent radii and 0.7 Å of both atoms' shortest: La–O 4.9 per nm² at 2.32–2.49 Å, Pt–La 4.9 per nm² at 2.97–3.44 Å", "structure": {"cell_A": [[7.625, 0.0, 0.0], [0.0, 10.784, 0.0], [0.0, 0.0, 48.0]], "symbols": "O O La Zr O O La La Zr Zr O O O O O O O O O O La La Zr Zr O O O O La La Zr Zr O O O O O O O O O O La La Zr Zr O O O O La La Zr Zr O O O O O O O O O O La La Zr Zr O O O O La La Zr Zr O O O O O O O O O O La La Zr Zr O O O O La La Zr Zr O O O O O O O O La Zr O O Pt La La Pt Pt Pt Pt La La Pt Pt Pt Pt La La Pt Pt Pt Pt La La Pt Pt Pt Pt La La Pt Pt Pt Pt La La Pt Pt Pt Pt La La Pt Pt Pt Pt La La Pt Pt Pt Pt La La Pt Pt Pt Pt La La Pt Pt Pt", "substrate_atoms": 110, "positions_from_the_learned_potential_A": [[5.93, 8.13, 6.83], [1.7, 8.14, 6.83], [3.81, 9.62, 7.05], [7.62, 9.26, 7.15], [1.49, 0.01, 7.38], [6.13, 0.01, 7.38], [1.93, 6.74, 8.83], [5.7, 6.74, 8.83], [1.81, 1.2, 8.99], [5.82, 1.2, 8.99], [3.81, 8.34, 8.86], [0.0, 5.55, 8.98], [0.0, 2.13, 8.92], [3.81, 0.68, 8.7], [0.0, 8.57, 8.98], [3.81, 5.23, 8.91], [1.6, 10.75, 10.52], [2.25, 2.71, 10.37], [5.37, 2.71, 10.37], [6.03, 10.75, 10.52], [7.62, 4.05, 10.67], [3.81, 9.31, 10.91], [7.62, 9.36, 10.9], [3.81, 4.12, 10.68], [6.03, 8.11, 11.15], [5.38, 5.39, 11.19], [2.24, 5.39, 11.18], [1.6, 8.11, 11.16], [5.72, 1.35, 12.72], [1.91, 1.35, 12.72], [5.72, 6.74, 12.72], [1.91, 6.74, 12.72], [0.0, 2.7, 12.72], [3.81, 0.0, 12.72], [3.81, 7.63, 12.72], [0.0, 5.85, 12.72], [3.81, 3.16, 12.72], [0.0, 10.32, 12.72], [5.39, 5.39, 14.3], [6.05, 8.09, 14.3], [1.58, 8.09, 14.3], [2.23, 5.39, 14.3], [3.81, 9.44, 14.62], [0.0, 4.04, 14.62], [3.81, 4.04, 14.62], [0.0, 9.44, 14.62], [2.23, 2.7, 14.95], [1.58, 0.0, 14.95], [6.05, 0.0, 14.95], [5.39, 2.7, 14.95], [1.91, 6.74, 16.53], [5.72, 6.74, 16.53], [1.91, 1.35, 16.53], [5.72, 1.35, 16.53], [3.81, 8.09, 16.53], [0.0, 5.39, 16.53], [0.0, 2.23, 16.53], [3.81, 0.46, 16.53], [0.0, 8.55, 16.53], [3.81, 4.93, 16.53], [1.58, 0.0, 18.11], [2.23, 2.7, 18.11], [5.39, 2.7, 18.11], [6.05, 0.0, 18.11], [0.0, 4.04, 18.44], [3.81, 9.44, 18.44], [0.0, 9.44, 18.44], [3.81, 4.04, 18.44], [6.05, 8.09, 18.76], [5.39, 5.39, 18.76], [2.23, 5.39, 18.76], [1.58, 8.09, 18.76], [5.72, 1.35, 20.34], [1.91, 1.35, 20.34], [5.72, 6.74, 20.34], [1.91, 6.74, 20.34], [0.0, 2.7, 20.34], [3.81, 0.0, 20.34], [3.81, 7.63, 20.34], [0.0, 5.85, 20.34], [3.81, 3.16, 20.34], [0.0, 10.32, 20.34], [5.4, 5.4, 21.93], [6.06, 8.19, 21.77], [1.6, 8.12, 21.92], [2.24, 5.39, 21.87], [3.91, 9.26, 22.17], [7.59, 4.12, 22.33], [3.83, 4.11, 22.33], [7.61, 9.39, 22.17], [2.2, 2.73, 22.66], [1.61, 10.74, 22.68], [6.01, 0.01, 22.61], [5.39, 2.73, 22.69], [1.98, 6.74, 24.0], [5.65, 6.49, 24.55], [1.82, 1.33, 24.05], [5.76, 1.29, 24.11], [4.0, 8.25, 24.24], [0.06, 5.49, 24.17], [7.6, 2.15, 24.29], [3.78, 0.95, 24.52], [7.49, 8.53, 24.08], [3.76, 5.13, 24.13], [1.5, 0.15, 25.87], [6.03, 10.58, 25.56], [3.68, 9.67, 26.14], [0.1, 9.38, 25.82], [6.8, 8.0, 26.93], [1.77, 8.09, 26.04], [5.68, 1.06, 41.17], [0.92, 1.05, 40.62], [6.12, 9.15, 40.35], [3.39, 10.47, 39.84], [3.4, 2.42, 39.84], [1.19, 9.14, 39.08], [5.34, 1.05, 38.56], [4.41, 9.14, 37.22], [2.32, 1.05, 37.31], [7.28, 2.4, 37.28], [7.27, 10.47, 37.27], [5.37, 1.05, 35.84], [1.56, 9.14, 35.85], [0.63, 1.05, 34.43], [6.29, 9.14, 34.43], [3.46, 10.49, 34.43], [3.46, 2.4, 34.43], [1.58, 9.12, 32.98], [5.34, 1.07, 32.99], [4.32, 9.13, 31.74], [2.34, 1.11, 31.49], [7.33, 2.4, 31.59], [7.27, 10.49, 31.69], [5.51, 1.09, 30.18], [1.36, 9.19, 29.98], [1.08, 1.17, 28.12], [6.3, 9.03, 29.05], [3.49, 10.52, 28.96], [3.53, 2.45, 28.93], [5.88, 0.8, 27.59], [5.68, 6.45, 41.17], [0.92, 6.45, 40.62], [6.12, 3.75, 40.35], [3.39, 5.08, 39.84], [3.4, 7.81, 39.84], [1.19, 3.75, 39.08], [5.34, 6.44, 38.56], [4.41, 3.74, 37.22], [2.32, 6.44, 37.31], [7.28, 7.79, 37.28], [7.27, 5.08, 37.27], [5.37, 6.44, 35.84], [1.56, 3.74, 35.85], [0.63, 6.44, 34.43], [6.29, 3.75, 34.43], [3.46, 5.09, 34.43], [3.46, 7.79, 34.43], [1.6, 3.76, 32.98], [5.4, 6.42, 33.09], [4.44, 3.73, 31.6], [2.24, 6.38, 31.38], [7.24, 7.77, 31.66], [7.24, 5.05, 31.58], [5.29, 6.37, 30.35], [1.3, 3.78, 29.79], [1.16, 6.67, 27.81], [6.22, 3.83, 28.5], [3.43, 5.09, 28.78], [3.49, 7.86, 29.0], [5.39, 6.37, 27.55]], "relaxed_positions_A": [[5.93, 8.13, 6.83], [1.7, 8.14, 6.83], [3.81, 9.62, 7.05], [7.62, 9.26, 7.15], [1.49, 0.01, 7.38], [6.13, 0.01, 7.38], [1.93, 6.74, 8.83], [5.7, 6.74, 8.83], [1.81, 1.2, 8.99], [5.82, 1.2, 8.99], [3.81, 8.34, 8.86], [0.0, 5.55, 8.98], [0.0, 2.13, 8.92], [3.81, 0.68, 8.7], [0.0, 8.57, 8.98], [3.81, 5.23, 8.91], [1.6, 10.75, 10.52], [2.25, 2.71, 10.37], [5.37, 2.71, 10.37], [6.03, 10.75, 10.52], [7.62, 4.05, 10.67], [3.81, 9.31, 10.91], [7.62, 9.36, 10.9], [3.81, 4.12, 10.68], [6.03, 8.11, 11.15], [5.38, 5.39, 11.19], [2.24, 5.39, 11.18], [1.6, 8.11, 11.16], [5.72, 1.35, 12.72], [1.91, 1.35, 12.72], [5.72, 6.74, 12.72], [1.91, 6.74, 12.72], [0.0, 2.7, 12.72], [3.81, 0.0, 12.72], [3.81, 7.63, 12.72], [0.0, 5.85, 12.72], [3.81, 3.16, 12.72], [0.0, 10.32, 12.72], [5.39, 5.39, 14.3], [6.05, 8.09, 14.3], [1.58, 8.09, 14.3], [2.23, 5.39, 14.3], [3.81, 9.44, 14.62], [0.0, 4.04, 14.62], [3.81, 4.04, 14.62], [0.0, 9.44, 14.62], [2.23, 2.7, 14.95], [1.58, 0.0, 14.95], [6.05, 0.0, 14.95], [5.39, 2.7, 14.95], [1.91, 6.74, 16.53], [5.72, 6.74, 16.53], [1.91, 1.35, 16.53], [5.72, 1.35, 16.53], [3.81, 8.09, 16.53], [0.0, 5.39, 16.53], [0.0, 2.23, 16.53], [3.81, 0.46, 16.53], [0.0, 8.55, 16.53], [3.81, 4.93, 16.53], [1.58, 0.0, 18.11], [2.23, 2.7, 18.11], [5.39, 2.7, 18.11], [6.05, 0.0, 18.11], [0.0, 4.04, 18.44], [3.81, 9.44, 18.44], [0.0, 9.44, 18.44], [3.81, 4.04, 18.44], [6.05, 8.09, 18.76], [5.39, 5.39, 18.76], [2.23, 5.39, 18.76], [1.58, 8.09, 18.76], [5.72, 1.35, 20.34], [1.91, 1.35, 20.34], [5.72, 6.74, 20.34], [1.91, 6.74, 20.34], [0.0, 2.7, 20.34], [3.81, 0.0, 20.34], [3.81, 7.63, 20.34], [0.0, 5.85, 20.34], [3.81, 3.16, 20.34], [0.0, 10.32, 20.34], [5.38, 5.39, 21.9], [6.06, 8.18, 21.76], [1.61, 8.12, 21.91], [2.24, 5.4, 21.88], [3.93, 9.27, 22.21], [7.56, 4.1, 22.35], [3.82, 4.11, 22.33], [7.61, 9.39, 22.2], [2.17, 2.73, 22.61], [1.61, 10.75, 22.67], [6.0, 0.02, 22.54], [5.38, 2.71, 22.65], [1.94, 6.75, 24.03], [5.61, 6.44, 24.64], [1.82, 1.36, 24.03], [5.75, 1.27, 24.1], [3.94, 8.2, 24.25], [0.01, 5.51, 24.14], [7.58, 2.15, 24.25], [3.75, 0.93, 24.5], [7.57, 8.49, 24.07], [3.77, 5.1, 24.14], [1.47, 0.21, 25.88], [5.97, 10.4, 25.3], [3.69, 9.72, 26.14], [0.07, 9.45, 25.81], [6.79, 8.24, 27.08], [1.73, 8.11, 26.1], [5.53, 1.15, 41.32], [0.77, 1.15, 40.77], [5.96, 9.24, 40.49], [3.24, 10.57, 39.99], [3.24, 2.51, 39.99], [1.03, 9.24, 39.23], [5.19, 1.14, 38.7], [4.26, 9.23, 37.36], [2.17, 1.14, 37.46], [7.12, 2.5, 37.43], [7.11, 10.57, 37.42], [5.21, 1.14, 35.99], [1.4, 9.23, 35.99], [0.47, 1.14, 34.58], [6.14, 9.23, 34.57], [3.3, 10.58, 34.57], [3.31, 2.49, 34.57], [1.4, 9.22, 33.14], [5.24, 1.16, 33.25], [4.16, 9.24, 31.87], [2.18, 1.2, 31.6], [7.11, 2.48, 31.74], [7.1, 10.58, 31.83], [5.15, 1.14, 30.54], [1.32, 9.29, 30.22], [1.03, 1.29, 28.09], [6.18, 9.2, 29.16], [3.38, 10.58, 28.97], [3.4, 2.53, 29.02], [5.73, 1.08, 27.9], [5.53, 6.54, 41.32], [0.77, 6.54, 40.77], [5.96, 3.85, 40.49], [3.24, 5.18, 39.99], [3.24, 7.9, 39.99], [1.03, 3.84, 39.23], [5.19, 6.53, 38.7], [4.26, 3.84, 37.36], [2.17, 6.53, 37.46], [7.12, 7.89, 37.43], [7.11, 5.18, 37.42], [5.21, 6.54, 35.99], [1.4, 3.84, 35.99], [0.47, 6.54, 34.58], [6.14, 3.84, 34.57], [3.3, 5.19, 34.57], [3.31, 7.89, 34.57], [1.4, 3.85, 33.13], [5.24, 6.54, 33.24], [4.24, 3.86, 31.8], [2.1, 6.5, 31.52], [7.08, 7.88, 31.79], [7.04, 5.15, 31.76], [5.12, 6.52, 30.5], [1.28, 3.86, 30.16], [1.02, 6.82, 27.88], [6.13, 3.89, 28.84], [3.29, 5.17, 28.96], [3.36, 7.93, 29.05], [5.31, 6.4, 27.72]], "largest_force_eV_per_A": 0.078}, "notes_on_the_results": {"warnings": ["La₂Zr₂O₇'s bare levels, and so the dipole, are those of its partly filled plane, and may be far from a real surface's. So may the line-up, where the crystals hardly bond."]}, "run_times": ["structure search with the learned potential PET-MAD and D3 (170 atoms): 384 s on 16 vCPUs (AMD EPYC).", "r²SCAN+rVV10 potentials and edges of a bulk crystal in our DFT code (22 atoms): 9 s on 16 vCPUs (AMD EPYC).", "HSE06 band edges of a bulk crystal in our DFT code (22 atoms): 13 s on 60 vCPUs (AMD EPYC).", "r²SCAN+rVV10 relaxation of a slab in our DFT code, 6 runs (60 to 170 atoms): 78 to 1,292 s each on 16 vCPUs (AMD EPYC, Intel Xeon).", "r²SCAN+rVV10 single point of a slab in our DFT code, 3 runs (170 atoms): 247 to 413 s each on 60 vCPUs (AMD EPYC, Intel Xeon).", "r²SCAN+rVV10 single point of a slab in our DFT code, 2 runs (60 to 110 atoms): 68 to 212 s each on 16 vCPUs (AMD EPYC, Intel Xeon).", "r²SCAN+rVV10 single point of a slab in our DFT code, 2 runs (60 atoms): 262 to 409 s each on 16 vCPUs (AMD EPYC).", "r²SCAN+rVV10 relaxation of a slab in our DFT code (60 atoms): 335 s on 16 vCPUs (AMD EPYC)."]}